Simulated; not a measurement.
{"formula": "Nb6SbTe", "space_group": "Pm-3", "property": "orbital make-up of the electronic states", "method": {"name": "r²SCAN, with Löwdin's projections of the states", "program": "our DFT code", "known_error": "In our tests on 61 crystals, our DFT code and VASP agreed within 0.05 eV on a centre and 1 point on a share nine times in ten, but another choice of orbitals often changes a share by 10 to 60% of itself, and typically moves a centre by 0.1 eV, or by 0.3 for an early metal's d and 0.7 for a metal's p."}, "notes": ["Our DFT code projects the states on free atoms' orbitals, made orthogonal by Löwdin's method, and our own script averages over energy, so counts and shares are approximate.", "A shell's centre is the mean energy of the middle 80% of its filled states, over all its element's atoms, and its marks are the means around their 10% and 90% points. Its count includes its share of the bonds, so a formally empty shell has one too.", "Energies are from the Fermi level, and states are counted down to −17 eV. A shell may have gaps between its marks, so its centre is a mean and needn't be a level. Weight in a distant band can pull a mark far out, and the centre too.", "Densities of states are of both spins, and are converged to about 5%, except beside narrow peaks and in dips. Those at the Fermi level are averaged over about 0.1 eV, so beside a steep edge they take in its tail.", "The rest of the states lies in shells that aren't named, such as most elements' outer s, or in no orbital, as between the atoms. Most metals' empty p shells aren't projected on, so their neighbours' counts and shares take in part of that weight.", "These states are calculated without spin–orbit coupling, which would split Sb 5p and Te 5p."], "structure": {"cell": {"a": 5.272}, "sites": [["Nb", "6f", 0.2501, 0, 0.5], ["Sb", "1a", 0, 0, 0], ["Te", "1b", 0.5, 0.5, 0.5]], "relaxed_in": "r²SCAN", "starting_structure": "a guess, made by putting other elements into another crystal's structure, and relaxing or resizing it with learned potentials"}, "values": {"filled_shells": {"Nb 4d": {"electrons_per_atom": 4.4, "centre_eV": -2.2, "lower_mark_eV": -5.3, "upper_mark_eV": -0.7}, "Sb 5s": {"electrons_per_atom": 1.3, "centre_eV": -10.98, "lower_mark_eV": -11.2, "upper_mark_eV": -8.8}, "Sb 5p": {"electrons_per_atom": 3.3, "centre_eV": -4.51, "lower_mark_eV": -5.7, "upper_mark_eV": -2.0}, "Te 5s": {"electrons_per_atom": 1.5, "centre_eV": -13.62, "lower_mark_eV": -13.8, "upper_mark_eV": -11.2}, "Te 5p": {"electrons_per_atom": 3.9, "centre_eV": -5.83, "lower_mark_eV": -6.6, "upper_mark_eV": -3.2}}, "states_at_the_fermi_level_per_eV_per_atom": 0.41, "mean_states_per_eV_per_atom_in_ranges_from_the_fermi_level": {"−1.5 to 0 eV": 0.93, "−0.3 to 0 eV": 0.31, "0 to 0.3 eV": 0.47, "0 to 1.5 eV": 0.57}, "shares_at_the_fermi_level_percent": {"Nb 4d": 91, "Sb 5p": 2, "Te 5p": 2, "the rest": 5}, "states_at_the_fermi_level_per_eV_per_atom_of_its_element": {"Nb 4d": 0.5, "Sb 5s": 0.006, "Sb 5p": 0.053, "Te 5s": 0.009, "Te 5p": 0.05}}, "ground_state": {"method": "r²SCAN", "program": "our DFT code", "energy_above_hull_meV_per_atom": 1, "magnetic_order": "none"}, "notes_on_the_results": {"notes": ["Within 1.5 eV of the Fermi level the density of states, per eV and atom and averaged over about 0.1 eV, is highest (1.36) at −0.90 eV. It stays above half of that from −1.68 to −0.48 eV, which reaches beyond those 1.5 eV. Within 1.5 eV of the Fermi level it is lowest (0.25) at −0.30 eV."]}, "run_times": {"this_property": ["Our DFT code, r²SCAN single point with density of states (8 atoms, 7×7×7 k-mesh, 13×13×13 k-mesh for the density of states): 28 s on 4 vCPUs (AMD EPYC)."]}}